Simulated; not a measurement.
{"formula": "BaICl", "space_group": "Pnma", "property": "effective masses", "method": {"name": "r²SCAN+rVV10 without spin–orbit coupling or phonons, as the bare bands' conductivity masses, averaged over each edge's carriers at 300 K", "program": "The DFT code and BoltzTraP2 26.3.1", "known_error": "In our tests against HSE06 with spin–orbit coupling, r²SCAN's mean masses were 8% off for the electrons of 12 semiconductors and 13% off for the holes of nine, which were mostly too light."}, "notes": ["A carrier's mass is the harmonic mean over directions.", "The distance to the next band is the least at one k-point, among the states within 0.1 eV of the edge.", "Spin–orbit coupling on its heavy atoms can change the masses markedly.", "The remaining notes are on the crystal's structure and ground state.", "The gap of a halide in r²SCAN+rVV10 is typically 25 to 35% too narrow, by our tests.", "With spin–orbit coupling a gap in r²SCAN+rVV10 is usually too narrow, so it needn't be nearer the real one than the gap without."], "values": {"electron_mass_mₑ": 0.52, "electron_masses_by_direction_mₑ": {"along b": 0.49, "along a": 0.49, "along c": 0.6}, "electron_density_of_states_mass_mₑ": 0.51, "effective_density_of_conduction_states_at_300_K_per_cm3": 9.2e+18, "conduction_bottom_at": "Γ", "distance_to_the_next_conduction_band_eV": 0.6, "hole_mass_mₑ": 1.5, "hole_masses_by_direction_mₑ": {"along c": 0.87, "along b": 1.7, "along a": 3.8}, "hole_density_of_states_mass_mₑ": 1.6, "effective_density_of_valence_states_at_300_K_per_cm3": 5.2e+19, "valence_top_at": "Γ", "distance_to_the_next_valence_band_eV": 0.1}, "structure": {"cell": {"a": 8.538, "b": 4.984, "c": 9.67}, "sites": [["Ba", "4c", 0.2185, 0.25, 0.1201], ["I", "4c", 0.4763, 0.25, 0.8284], ["Cl", "4c", 0.3548, 0.25, 0.4326]], "relaxed_in": "r²SCAN+rVV10", "starting_structure": "a guess, made by putting other elements into another crystal's structure, and relaxing or resizing it with learned potentials"}, "ground_state": {"method": "r²SCAN+rVV10", "program": "dft", "energy_above_hull_meV_per_atom": 0, "magnetic_order": "none"}, "run_times": {"this_property": ["r²SCAN+rVV10 single point with band energies, 5 runs (12 atoms, 24 k-points): from 7 s (bands at 36 k-points) to 39 s (bands at 254 k-points) on 16 vCPUs, summing to 1.9 min.", "BoltzTraP2, band interpolation and Boltzmann transport (12 atoms, 6 bands, 412 irreducible k-points): 3 s on 4 vCPUs (AMD EPYC).", "Together these used 31 vCPU-minutes."]}}